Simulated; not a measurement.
{"material": "I-42d ZnSnSb₂(110) on Pnnm FeSe₂(001)", "family": "junctions of semiconductors and insulators", "design": {"substrate": "FeSe2", "film": "ZnSnSb2", "fit": 1}, "method": "One abrupt interface between two stoichiometric slabs in vacuum, at 0 K, with the film strained to the substrate. Indices are on the axes of each space group's standard setting. Each crystal was relaxed beforehand in r²SCAN+rVV10 in VASP. The learned potential PET-MAD ranked its faces and endings, and with D3 chose the arrangement, and but for magnetic metals and some other magnets set the film's thinning and inner displacements and each slab's far face, which DFT holds as they are. r²SCAN+rVV10 in our DFT code (PAW, 480 eV, dipole correction) relaxed up to 6 Å on each side of the interface, and the same atoms of each slab alone, for up to three pairs of endings. The values are those of the pair with the highest work of separation less the cost of its two cuts, which is the potential's less what the bare slabs gain in DFT. Band edges are those of the unstrained bulk crystals in HSE06, plus any spin–orbit shift, lined up by the atoms' potentials in each slab's middle, and followed to the interface along any field there. The spin–orbit shifts of ZnSnSb₂ are HSE06's own, on that build. They're how far the whole zone's edges move, against the mean potential, when the coupling is turned on. The spin–orbit shifts of FeSe₂ are from r²SCAN in VASP.", "check_against_measurements": {"summary": "The valence offsets were compared with published measurements on 103 pairs, whatever face was measured, and the conduction offsets on 40, many of them derived from measured gaps. They were 0.91 and 0.93 eV off (root mean square). Half of the valence offsets were within 0.38 eV, but 19 missed by over 1 eV, and the worst by 3.9 eV. Sorted afterwards, those with a face that is said to be made neutral by a partly filled plane, or with a warning of a field, did no better than predicting no change, and those with a gap of over 6 eV were about 1.2 eV off. The work and the dipole are unchecked. About a fifth of the library was added after this comparison: most of its magnets, ordered alloys and semimetals, every crystal of over 24 atoms, and those with Pr, Nd or a noble gas.", "properties": {"valence offset": {"bar": "missed, with a mean error in a change of 0.92 eV, against a bar of 0.35 and 1.76 for predicting no change", "least_change_taken_as_resolved": "0.95 eV"}, "conduction offset": {"bar": "missed, with a mean error in a change of 0.70 eV, against a bar of 0.35 and 1.42 for predicting no change", "least_change_taken_as_resolved": "0.95 eV"}}}, "known_limit": "Our DFT code often warns that a k-mesh, which is shifted off Γ, lacks the crystal's symmetry. For 107 bulk crystals with that warning, the HSE06 gaps were within 0.1 eV of VASP's. Its effect on the slabs is untested.", "warnings": ["Nothing tests how far the two crystals would react in time, or whether this interface could be grown. Other faces, endings or oxygen contents can give very different values."], "caution": "Some of these results are doubtful; see the notes after them.", "substrate": {"formula": "FeSe2", "space_group": "Pnnm", "lattice_lengths_A": [4.77, 5.745, 3.572], "face": "(001)", "cells_in_the_ending": 1, "outer_planes_before_relaxing": "FeSe₂, FeSe₂ at 1.8 Å", "on_the_relaxed_bare_face": "each element's outermost atom lies at a depth of 0.0 Å for Se and 0.3 Å for Fe", "hse06_gap_eV": 1.55, "r2scan_rvv10_gap_without_spin_orbit_coupling_eV": 0.79, "spin_orbit_coupling_included": true, "bare_ionisation_energy_eV": 5.61, "bare_electron_affinity_eV": 4.06}, "film": {"formula": "ZnSnSb2", "space_group": "I-42d", "lattice_lengths_A": [6.287, 6.287, 12.616], "face": "(110)", "cells_in_the_ending": 1, "outer_planes_before_relaxing": "ZnSnSb₂, ZnSnSb₂ at 2.3 Å", "on_the_relaxed_bare_face": "each element's outermost atom lies at a depth of 0.0 Å for Sb, 0.8 Å for Sn and 0.8 Å for Zn", "note": "The lattice lengths are the unstrained crystal's, and the bare levels the strained film's.", "hse06_gap_eV": 0.31, "r2scan_rvv10_gap_without_spin_orbit_coupling_eV": 0.23, "spin_orbit_coupling_included": true, "bare_ionisation_energy_eV": 4.53, "bare_electron_affinity_eV": 4.23}, "fit": "2 cells of ZnSnSb₂(110) on 4 of FeSe₂(001), with [1-1-1] along [110], in 109.6 Å² and 236 atoms; the film is strained by +1.2% and −3.5% in the plane and +1.2% along its normal", "values": {"valence_offset_eV": 0.74, "conduction_offset_eV": -0.51, "work_of_separation_J_per_m2": 0.95, "shortest_distance_across_A": 2.47, "interface_dipole_eV": -0.34, "alignment": "straddling (type I), with the lower conduction edge in ZnSnSb₂ and the higher valence edge in ZnSnSb₂"}, "standard_errors": {}, "definitions": {"valence_offset_eV": "The film's valence edge less the substrate's.", "conduction_offset_eV": "The film's conduction edge less the substrate's.", "work_of_separation_J_per_m2": "The energy to part the interface into two relaxed slabs, with the film still strained.", "shortest_distance_across_A": "The shortest distance between an atom of the substrate and one of the film.", "interface_dipole_eV": "How far joining raises the film's levels against the substrate's, from where a common vacuum level puts them."}, "search": ["the learned potential PET-MAD, with D3's dispersion, relaxed 32 placings, and has a work of separation of 0.87 J/m² for this one", "FeSe₂ ends, before relaxing and in one cell of its face, in FeSe₂, FeSe₂ at 1.8 Å", "ZnSnSb₂ ends, before relaxing and in one cell of its face, in ZnSnSb₂, ZnSnSb₂ at 2.3 Å"], "other_endings": [], "bonding": "shortest distance across 2.47 Å (Sn–Fe, the film's atom first); contacts within 1.17 times their covalent radii and 0.7 Å of both atoms' shortest: Sn–Fe 1.8 per nm² at 2.47–2.59 Å, Zn–Se 1.8 per nm² at 2.50–2.53 Å, Sb–Fe 3.6 per nm² at 2.58–2.81 Å, Zn–Fe 0.9 per nm² at 2.62 Å, Sb–Se 3.6 per nm² at 2.72–2.88 Å, Sn–Se 1.8 per nm² at 2.72–2.94 Å", "structure": {"cell_A": [[4.77, 5.745, 0.0], [-9.541, 11.49, 0.0], [0.0, 0.0, 57.6]], "symbols": "Fe Se Se Fe Se Se Fe Se Se Fe Se Se Fe Se Se Fe Se Se Fe Se Se Fe Se Se Fe Se Se Fe Se Se Fe Se Se Fe Se Se Fe Se Se Fe Se Se Fe Se Se Fe Se Se Fe Se Se Fe Se Se Fe Se Se Fe Se Se Fe Se Se Fe Se Se Fe Se Se Fe Se Se Fe Se Se Fe Se Se Fe Se Se Fe Se Se Fe Se Se Fe Se Se Fe Se Se Fe Se Se Fe Se Se Fe Se Se Fe Se Se Fe Se Se Fe Se Se Fe Se Se Fe Se Se Fe Se Se Fe Se Se Fe Se Se Fe Se Se Fe Se Se Fe Se Se Fe Se Se Fe Se Se Fe Se Se Fe Se Se Fe Se Se Fe Se Se Fe Se Se Sb Zn Sn Sb Sb Zn Sn Sb Sb Zn Sn Sb Sb Zn Sn Sb Sb Zn Sn Sb Sb Zn Sn Sb Sb Zn Sn Sb Sb Zn Sn Sb Sb Zn Sn Sb Sb Zn Sn Sb Sb Zn Sn Sb Sb Zn Sn Sb Sb Zn Sn Sb Sb Zn Sn Sb Sb Zn Sn Sb Sb Zn Sn Sb Sb Zn Sn Sb Sb Zn Sn Sb Sb Zn Sn Sb Sb Zn Sn Sb", "substrate_atoms": 156, "positions_from_the_learned_potential_A": [[0.0, 11.49, 7.12], [-0.96, 9.43, 6.82], [-3.81, 7.8, 6.83], [-2.38, 8.62, 8.61], [-3.38, 10.71, 8.67], [-1.39, 6.52, 8.68], [-4.77, 5.74, 10.42], [-1.02, 9.36, 10.41], [-3.75, 7.87, 10.41], [-2.39, 8.62, 12.2], [-3.4, 10.74, 12.2], [-1.37, 6.5, 12.2], [-4.77, 5.74, 13.99], [-1.02, 9.37, 13.99], [-3.75, 7.87, 13.99], [-2.39, 8.62, 15.77], [-3.4, 10.74, 15.77], [-1.37, 6.5, 15.77], [-4.77, 5.74, 17.56], [-1.02, 9.37, 17.56], [-3.75, 7.87, 17.56], [-2.39, 8.62, 19.34], [-3.4, 10.74, 19.34], [-1.37, 6.5, 19.34], [-4.77, 5.74, 21.13], [-1.02, 9.37, 21.13], [-3.75, 7.87, 21.13], [-2.39, 8.62, 22.91], [-3.4, 10.74, 22.91], [-1.37, 6.5, 22.91], [-4.76, 5.75, 24.7], [-1.01, 9.37, 24.7], [-3.76, 7.88, 24.7], [-2.4, 8.62, 26.49], [-3.38, 10.72, 26.46], [-1.39, 6.52, 26.46], [-4.82, 5.83, 28.16], [-1.02, 9.47, 28.2], [-3.71, 7.83, 28.33], [-4.77, 11.49, 7.12], [-5.73, 9.43, 6.82], [-3.81, 13.54, 6.83], [-7.15, 8.62, 8.61], [-8.15, 10.71, 8.67], [-1.39, 12.27, 8.68], [-4.77, 11.49, 10.42], [-5.79, 9.36, 10.41], [-3.75, 13.62, 10.41], [-2.39, 14.36, 12.2], [-8.17, 10.74, 12.2], [-1.37, 12.24, 12.2], [-4.77, 11.49, 13.99], [-5.79, 9.37, 13.99], [-3.75, 13.61, 13.99], [-2.39, 14.36, 15.77], [-8.17, 10.74, 15.77], [-1.37, 12.24, 15.77], [-4.77, 11.49, 17.56], [-5.79, 9.37, 17.56], [-3.75, 13.61, 17.56], [-2.39, 14.36, 19.34], [-8.17, 10.74, 19.34], [-1.37, 12.24, 19.34], [-4.77, 11.49, 21.13], [-5.79, 9.37, 21.13], [-3.75, 13.61, 21.13], [-2.39, 14.36, 22.91], [-8.17, 10.74, 22.91], [-1.37, 12.24, 22.91], [-4.77, 11.49, 24.71], [-5.79, 9.38, 24.71], [-3.75, 13.61, 24.72], [-7.14, 8.62, 26.5], [-8.21, 10.72, 26.5], [-1.36, 12.28, 26.46], [-4.77, 11.53, 28.11], [-5.74, 9.45, 28.27], [-3.7, 13.54, 28.25], [-4.77, 17.23, 7.12], [-5.73, 15.17, 6.82], [0.96, 2.06, 6.83], [-7.15, 14.36, 8.61], [1.39, 4.96, 8.67], [-6.16, 12.27, 8.68], [-9.54, 11.49, 10.42], [-5.79, 15.11, 10.41], [1.02, 2.13, 10.41], [2.39, 2.87, 12.2], [1.37, 4.99, 12.2], [-6.14, 12.24, 12.2], [0.0, 0.0, 13.99], [-5.79, 15.11, 13.99], [1.02, 2.12, 13.99], [2.39, 2.87, 15.77], [1.37, 4.99, 15.77], [-6.14, 12.24, 15.77], [0.0, 0.0, 17.56], [-5.79, 15.11, 17.56], [1.02, 2.12, 17.56], [2.39, 2.87, 19.34], [1.37, 4.99, 19.34], [-6.14, 12.24, 19.34], [0.0, 0.0, 21.13], [-5.79, 15.11, 21.13], [1.02, 2.12, 21.13], [2.39, 2.87, 22.91], [1.37, 4.99, 22.91], [-6.14, 12.24, 22.91], [-4.77, 17.23, 24.7], [-5.8, 15.1, 24.71], [1.01, 2.11, 24.7], [-7.18, 14.33, 26.51], [1.4, 4.97, 26.43], [-6.18, 12.24, 26.49], [-4.86, 17.12, 28.24], [-5.74, 15.03, 28.17], [0.86, 2.06, 28.32], [0.0, 5.74, 7.12], [-0.96, 3.68, 6.82], [0.96, 7.8, 6.83], [-2.38, 2.87, 8.61], [-3.38, 4.96, 8.67], [3.38, 6.52, 8.68], [0.0, 5.74, 10.42], [-1.02, 3.62, 10.41], [1.02, 7.87, 10.41], [-2.39, 2.87, 12.2], [-3.4, 4.99, 12.2], [3.4, 6.5, 12.2], [0.0, 5.74, 13.99], [-1.02, 3.62, 13.99], [1.02, 7.87, 13.99], [-2.39, 2.87, 15.77], [-3.4, 4.99, 15.77], [3.4, 6.5, 15.77], [0.0, 5.74, 17.56], [-1.02, 3.62, 17.56], [1.02, 7.87, 17.56], [-2.39, 2.87, 19.34], [-3.4, 4.99, 19.34], [3.4, 6.5, 19.34], [0.0, 5.74, 21.13], [-1.02, 3.62, 21.13], [1.02, 7.87, 21.13], [-2.39, 2.87, 22.91], [-3.4, 4.99, 22.91], [3.4, 6.5, 22.91], [0.01, 5.75, 24.69], [-1.01, 3.62, 24.69], [1.02, 7.88, 24.69], [-2.36, 2.89, 26.49], [-3.37, 5.0, 26.48], [3.4, 6.49, 26.47], [0.04, 5.78, 28.07], [-0.99, 3.72, 28.29], [0.98, 7.88, 28.07], [-3.48, 14.79, 50.74], [-4.1, 12.31, 49.98], [-2.97, 8.13, 50.0], [-2.25, 10.66, 50.78], [-6.11, 12.05, 48.34], [-1.09, 10.78, 48.4], [-6.94, 9.38, 48.25], [-4.87, 7.46, 48.09], [-2.44, 10.39, 46.14], [-3.38, 7.95, 45.99], [-4.57, 12.26, 46.0], [-3.7, 14.92, 45.88], [-4.9, 7.74, 43.86], [-6.95, 9.39, 43.75], [-0.99, 10.82, 43.74], [-6.03, 11.82, 43.63], [-3.65, 14.69, 41.62], [-4.57, 12.26, 41.49], [-3.38, 7.95, 41.5], [-2.51, 10.61, 41.38], [-6.09, 12.04, 39.36], [-0.99, 10.82, 39.25], [-6.95, 9.39, 39.24], [-4.84, 7.51, 39.13], [-2.45, 10.38, 37.12], [-3.38, 7.95, 36.99], [-4.57, 12.26, 37.0], [-3.7, 14.92, 36.88], [-4.91, 7.71, 34.83], [-6.94, 9.38, 34.74], [-1.05, 10.79, 34.7], [-5.97, 11.82, 34.62], [-3.54, 14.78, 32.5], [-4.54, 12.36, 32.48], [-3.83, 7.71, 32.19], [-2.69, 10.42, 32.36], [-5.87, 12.18, 30.29], [-0.79, 10.01, 30.62], [-7.98, 10.39, 29.98], [-1.26, 12.65, 30.19], [-1.09, 6.17, 50.74], [-1.72, 3.69, 49.98], [4.19, 5.26, 50.0], [0.14, 2.04, 50.78], [1.05, 9.18, 48.34], [1.3, 2.17, 48.4], [0.21, 6.51, 48.25], [2.29, 4.59, 48.09], [-0.06, 1.77, 46.14], [3.78, 5.08, 45.99], [-2.18, 3.64, 46.0], [-1.32, 6.3, 45.88], [2.26, 4.86, 43.86], [0.2, 6.51, 43.75], [1.4, 2.2, 43.74], [1.13, 8.94, 43.63], [-1.26, 6.07, 41.62], [-2.18, 3.64, 41.49], [3.78, 5.08, 41.5], [-0.12, 1.99, 41.38], [1.07, 9.17, 39.36], [1.4, 2.2, 39.25], [0.2, 6.51, 39.24], [2.32, 4.63, 39.13], [-0.07, 1.76, 37.12], [3.78, 5.08, 36.99], [-2.18, 3.64, 37.0], [-1.32, 6.3, 36.88], [2.27, 4.94, 34.89], [0.17, 6.51, 34.78], [1.52, 2.25, 34.83], [1.1, 8.9, 34.63], [-1.55, 6.08, 32.86], [-1.88, 3.53, 32.76], [3.93, 5.21, 32.63], [0.23, 2.08, 32.38], [1.43, 8.75, 30.65], [2.03, 2.73, 30.4], [-0.2, 6.41, 30.49], [2.58, 5.33, 30.12]], "relaxed_positions_A": [[0.0, 11.49, 7.12], [-0.96, 9.43, 6.82], [-3.81, 7.8, 6.83], [-2.38, 8.62, 8.61], [-3.38, 10.71, 8.67], [-1.39, 6.52, 8.68], [-4.77, 5.74, 10.42], [-1.02, 9.36, 10.41], [-3.75, 7.87, 10.41], [-2.39, 8.62, 12.2], [-3.4, 10.74, 12.2], [-1.37, 6.5, 12.2], [-4.77, 5.74, 13.99], [-1.02, 9.37, 13.99], [-3.75, 7.87, 13.99], [-2.39, 8.62, 15.77], [-3.4, 10.74, 15.77], [-1.37, 6.5, 15.77], [-4.77, 5.74, 17.56], [-1.02, 9.37, 17.56], [-3.75, 7.87, 17.56], [-2.39, 8.62, 19.34], [-3.4, 10.74, 19.34], [-1.37, 6.5, 19.34], [-4.77, 5.74, 21.13], [-1.02, 9.37, 21.13], [-3.75, 7.87, 21.13], [-2.39, 8.62, 22.91], [-3.4, 10.74, 22.91], [-1.37, 6.5, 22.91], [-4.77, 5.75, 24.71], [-1.03, 9.38, 24.71], [-3.75, 7.86, 24.73], [-2.35, 8.61, 26.52], [-3.4, 10.7, 26.5], [-1.32, 6.5, 26.45], [-4.72, 5.73, 28.22], [-1.0, 9.47, 28.18], [-3.38, 7.58, 28.65], [-4.77, 11.49, 7.12], [-5.73, 9.43, 6.82], [-3.81, 13.54, 6.83], [-7.15, 8.62, 8.61], [-8.15, 10.71, 8.67], [-1.39, 12.27, 8.68], [-4.77, 11.49, 10.42], [-5.79, 9.36, 10.41], [-3.75, 13.62, 10.41], [-2.39, 14.36, 12.2], [-8.17, 10.74, 12.2], [-1.37, 12.24, 12.2], [-4.77, 11.49, 13.99], [-5.79, 9.37, 13.99], [-3.75, 13.61, 13.99], [-2.39, 14.36, 15.77], [-8.17, 10.74, 15.77], [-1.37, 12.24, 15.77], [-4.77, 11.49, 17.56], [-5.79, 9.37, 17.56], [-3.75, 13.61, 17.56], [-2.39, 14.36, 19.34], [-8.17, 10.74, 19.34], [-1.37, 12.24, 19.34], [-4.77, 11.49, 21.13], [-5.79, 9.37, 21.13], [-3.75, 13.61, 21.13], [-2.39, 14.36, 22.91], [-8.17, 10.74, 22.91], [-1.37, 12.24, 22.91], [-4.78, 11.48, 24.71], [-5.8, 9.37, 24.73], [-3.74, 13.59, 24.71], [-7.18, 8.6, 26.51], [-8.24, 10.72, 26.47], [-1.32, 12.27, 26.52], [-4.82, 11.54, 28.12], [-5.98, 9.55, 28.33], [-3.75, 13.52, 28.26], [-4.77, 17.23, 7.12], [-5.73, 15.17, 6.82], [0.96, 2.06, 6.83], [-7.15, 14.36, 8.61], [1.39, 4.96, 8.67], [-6.16, 12.27, 8.68], [-9.54, 11.49, 10.42], [-5.79, 15.11, 10.41], [1.02, 2.13, 10.41], [2.39, 2.87, 12.2], [1.37, 4.99, 12.2], [-6.14, 12.24, 12.2], [0.0, 0.0, 13.99], [-5.79, 15.11, 13.99], [1.02, 2.12, 13.99], [2.39, 2.87, 15.77], [1.37, 4.99, 15.77], [-6.14, 12.24, 15.77], [0.0, 0.0, 17.56], [-5.79, 15.11, 17.56], [1.02, 2.12, 17.56], [2.39, 2.87, 19.34], [1.37, 4.99, 19.34], [-6.14, 12.24, 19.34], [0.0, 0.0, 21.13], [-5.79, 15.11, 21.13], [1.02, 2.12, 21.13], [2.39, 2.87, 22.91], [1.37, 4.99, 22.91], [-6.14, 12.24, 22.91], [-4.77, 17.23, 24.68], [-5.79, 15.1, 24.7], [1.02, 2.11, 24.69], [-7.18, 14.34, 26.48], [1.4, 4.97, 26.39], [-6.17, 12.25, 26.47], [-4.89, 17.18, 28.17], [-5.79, 15.1, 28.2], [0.86, 2.07, 28.28], [0.0, 5.74, 7.12], [-0.96, 3.68, 6.82], [0.96, 7.8, 6.83], [-2.38, 2.87, 8.61], [-3.38, 4.96, 8.67], [3.38, 6.52, 8.68], [0.0, 5.74, 10.42], [-1.02, 3.62, 10.41], [1.02, 7.87, 10.41], [-2.39, 2.87, 12.2], [-3.4, 4.99, 12.2], [3.4, 6.5, 12.2], [0.0, 5.74, 13.99], [-1.02, 3.62, 13.99], [1.02, 7.87, 13.99], [-2.39, 2.87, 15.77], [-3.4, 4.99, 15.77], [3.4, 6.5, 15.77], [0.0, 5.74, 17.56], [-1.02, 3.62, 17.56], [1.02, 7.87, 17.56], [-2.39, 2.87, 19.34], [-3.4, 4.99, 19.34], [3.4, 6.5, 19.34], [0.0, 5.74, 21.13], [-1.02, 3.62, 21.13], [1.02, 7.87, 21.13], [-2.39, 2.87, 22.91], [-3.4, 4.99, 22.91], [3.4, 6.5, 22.91], [0.01, 5.75, 24.67], [-1.01, 3.63, 24.68], [1.03, 7.88, 24.69], [-2.35, 2.91, 26.48], [-3.37, 5.02, 26.47], [3.4, 6.51, 26.42], [0.13, 5.76, 28.12], [-0.97, 3.71, 28.3], [1.0, 7.89, 28.07], [-3.55, 14.83, 50.69], [-4.17, 12.35, 49.93], [-3.04, 8.18, 49.95], [-2.32, 10.7, 50.73], [-6.18, 12.1, 48.29], [-1.16, 10.83, 48.35], [-7.01, 9.42, 48.2], [-4.94, 7.51, 48.04], [-2.52, 10.43, 46.09], [-3.45, 7.99, 45.94], [-4.64, 12.3, 45.95], [-3.77, 14.96, 45.83], [-4.97, 7.78, 43.81], [-7.02, 9.43, 43.7], [-1.06, 10.86, 43.69], [-6.1, 11.86, 43.58], [-3.72, 14.73, 41.57], [-4.64, 12.3, 41.44], [-3.45, 7.99, 41.45], [-2.58, 10.65, 41.33], [-6.16, 12.09, 39.31], [-1.06, 10.86, 39.2], [-7.03, 9.43, 39.19], [-4.91, 7.55, 39.08], [-2.53, 10.42, 37.07], [-3.45, 7.99, 36.94], [-4.64, 12.3, 36.95], [-3.77, 14.96, 36.83], [-5.1, 7.78, 34.87], [-7.09, 9.5, 34.66], [-1.09, 10.82, 34.67], [-6.0, 11.88, 34.56], [-3.62, 14.86, 32.4], [-4.43, 12.37, 32.51], [-3.82, 7.88, 32.38], [-2.56, 10.49, 32.26], [-5.86, 12.25, 30.38], [-0.53, 10.34, 30.51], [-7.98, 10.53, 29.91], [-0.92, 13.05, 30.11], [-1.16, 6.21, 50.69], [-1.79, 3.73, 49.93], [4.11, 5.3, 49.95], [0.07, 2.08, 50.73], [0.98, 9.23, 48.29], [1.23, 2.21, 48.35], [0.14, 6.55, 48.2], [2.22, 4.64, 48.04], [-0.13, 1.81, 46.09], [3.71, 5.12, 45.94], [-2.26, 3.68, 45.95], [-1.39, 6.34, 45.83], [2.19, 4.91, 43.81], [0.13, 6.56, 43.7], [1.32, 2.25, 43.69], [1.05, 8.99, 43.58], [-1.33, 6.12, 41.57], [-2.26, 3.69, 41.44], [3.71, 5.12, 41.45], [-0.2, 2.03, 41.33], [1.0, 9.21, 39.31], [1.33, 2.25, 39.2], [0.13, 6.56, 39.19], [2.25, 4.68, 39.08], [-0.14, 1.81, 37.07], [3.71, 5.12, 36.94], [-2.26, 3.68, 36.95], [-1.39, 6.34, 36.83], [2.2, 4.96, 34.79], [0.12, 6.53, 34.72], [1.43, 2.26, 34.75], [1.05, 8.95, 34.6], [-1.63, 6.14, 32.78], [-1.97, 3.6, 32.7], [3.72, 5.18, 32.4], [0.11, 2.1, 32.29], [1.31, 8.4, 30.73], [2.01, 2.74, 30.39], [-1.01, 6.64, 30.13], [2.4, 5.59, 29.77]], "largest_force_eV_per_A": 0.063}, "notes_on_the_results": {"warnings": ["Alone, the slab of FeSe₂ has states deep in its gap, as a face that isn't fully reconstructed does. Its bare levels, the dipole and the work may therefore be far from a real surface's, and so may the line-up where the crystals hardly bond.", "The joined cell has next to no gap in r²SCAN, so the offsets depend on how the states there are filled.", "The joined cell has rearranged, moving an atom of Sn in ZnSnSb₂ by 1.5 Å, and another search could end elsewhere.", "The comparison with measurements had no search of the whole zone, and took every spin–orbit shift from r²SCAN, so it doesn't test how the edges of FeSe₂ and ZnSnSb₂ are found here."]}, "run_times": ["structure search with the learned potential PET-MAD and D3 (236 atoms): 364 s on 16 vCPUs (AMD EPYC).", "r²SCAN+rVV10 potentials and edges of a bulk crystal in our DFT code, 2 runs (6 to 8 atoms): 6 to 10 s each on 16 vCPUs (AMD EPYC).", "HSE06 band edges of a bulk crystal in our DFT code, 2 runs (6 to 8 atoms): 12 to 34 s each on 16 vCPUs (AMD EPYC, Intel Xeon).", "r²SCAN+rVV10 relaxation of a slab in our DFT code, 3 runs (80 to 236 atoms): 105 to 2,281 s each on 16 vCPUs (AMD EPYC).", "r²SCAN+rVV10 single point of a slab in our DFT code (236 atoms): 285 s on 60 vCPUs (AMD EPYC).", "r²SCAN+rVV10 single point of a slab in our DFT code, 2 runs (80 to 156 atoms): 104 to 213 s each on 16 vCPUs (AMD EPYC).", "HSE06 band edges of FeSe₂, at listed points and over the zone, in our DFT code (6 atoms): 11 s on 16 vCPUs (AMD EPYC).", "HSE06 band edges of ZnSnSb₂, at listed points and over the zone, in our DFT code (8 atoms): 19 s on 16 vCPUs (AMD EPYC).", "HSE06 band edges of ZnSnSb₂ over the zone, without and with spin–orbit coupling, each started from r²SCAN, in our DFT code (8 atoms): 247 s on 16 vCPUs (Intel Xeon)."]}